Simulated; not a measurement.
{"reaction": "MgCp2 + CH3OH → Mg(CH3O)Cp + CpH", "what": "Protolysis in the gas: the CH3O of CH3OH takes the place of Cp on Mg, and that leaves with its H.", "abbreviations": {"CpH": "cyclopentadiene, C5H6", "Cp": "cyclopentadienyl, C5H5"}, "about": "One reaction of two uncharged molecules in the gas. The first is a precursor for atomic layer or chemical vapour deposition, a fragment of one or the product of its earlier exchanges, and the other a co-reactant, etchant, by-product or radical that it may meet. Such reactions run where doses overlap, and are only analogues of those on a surface. The reaction was listed by rule, so the same pair may react faster in another way, and its molecules may never have been made. Each is taken as a monomer, though some, such as BH3 and many of Al's, dimerise. Formulas show which atoms are joined, and no multiple bonds.", "method": {"program": "PySCF 2.15.1, in Gaussian basis sets with density fitting. Elements beyond Kr have scalar-relativistic core potentials, and lighter ones no relativity.", "search": "The learned potential OrbMol-v2 searched each molecule's shapes, conformers and spins. It sought the path from random guesses with the bonds half made, and by drawing the free molecules together, and followed each saddle down on both sides. Isomers of one complex are taken to interconvert freely.", "structures": "The lowest few forms of each molecule and the lowest path's saddles were relaxed in ωB97X-D3(BJ), in def2-TZVP with def2-SVP on C and H. So were that path's intermediates, and the reactants' complex and the deepest one where the potential binds them by over 34 kJ/mol, in one whole spin. That functional also gave the harmonic vibrations (by finite differences), the dipoles, the Mayer bond orders and the Hirshfeld charges, whose free atoms are spherical, spin-restricted Hartree–Fock ones.", "energies": "Single points on those structures in def2-TZVPD, with no counterpoise correction. ωB97M-V is the main method, and each molecule has the spin that is lowest in it. Open shells are unrestricted, and so is a singlet saddle, pair's complex or molecule with a partly filled d shell, where ωB97X-D3(BJ) finds that lower. Those states were tested for stability only in that functional, from which the others start. The d⁰ molecules of Cr, Ru and Os were tested too, unless a doubt says otherwise, but are taken as open shells only where all four functionals prefer that by 8 kJ/mol or more, since exact exchange favours it. Other singlet molecules are restricted and untested. r²SCAN has no exact exchange, and usually puts barriers too low. Spin–orbit coupling is left out, but for the levels of free O, OH and halogen atoms, which are from separate first-order PBE0 runs in our DFT code.", "CCSD(T)": "On restricted Hartree–Fock orbitals with a frozen core, in def2-TZVPP, plus MP2's change on going to def2-QZVPP. It isn't extrapolated to a complete basis. Transition metals' outer s and p shells, and the d shells of Ga to Br and In to I, are correlated in these valence bases with no counterpoise correction, which overbinds their saddles and complexes (by up to 26 kJ/mol, or 39%, in a few tests in MP2).", "thermal_terms": "Ideal gases at 1 bar, of rigid rotors with unscaled harmonic vibrations, each in one conformer. The entropy of modes under about 100 cm⁻¹ is damped by Grimme's formula. All the methods share these terms.", "rates": "Transition-state theory from the free reactants over each saddle, with Eckart's tunnelling. That is in series with their meeting, as hard spheres 5 Å across, and with the products' parting, by detailed balance with such a meeting (or for a single product, with its falling apart at kT/h). They're forward rates, in the limit of high pressure, with any complex in a steady state. An error of 10 kJ/mol changes one eightfold at 300 °C. The shared entropies' error can be tenfold too, and isn't in the spread."}, "known_errors": ["Against measurements on small molecules, ωB97M-V missed three of our five marks. Its reaction enthalpies are off by 7 kJ/mol on average (8%) in 27 cases with no transition metal, which passed, and by 20 (24%) in 14 with one, which missed. Its 16 rates of abstraction are off threefold on average, which passed. Its 12 other rates are off twentyfold, and their changes between like cases by 106%, which missed. The worst are its only two of transition metals: Ti(NMe2)4 with NH3 is ten million times too slow, for no known reason, and Fe(CO)4 with H2, which changes spin, 20,000 times too fast. Its 20 activation energies are off by 7 kJ/mol (42%), which missed. In that order CCSD(T), which lacks that Ti case, is off by 6%, 16%, elevenfold, eightfold and 21%. Four more cases have no calculated rate. Nearly all the rates are of silanes and germanes, and none is of Mo, W, Ru, Rh or Ir, nor of an exchange between centres, a silylation, an addition to an oxo or a transfer of O.", "In 47 random cases with a rate, most of them small, a separate search from other random starts gave one over ten times higher in 1 (2%), by 300,000 times, and over ten times lower in 2.", "DFT refines only the potential's lowest saddle for a stage, unless that fails. "], "molecules": {"MgCp2": {"spin": "singlet", "reacting_bonds": ["Mg–C 2.32 Å, order 0.27; summed over that group's 5 donor atoms, 1.33"], "charges_e": ["Mg +0.49"], "dipole_D": 0.0, "symmetry_number": 10}, "CH3OH": {"spin": "singlet", "reacting_bonds": ["H–O 0.96 Å, order 0.98"], "dipole_D": 1.78, "symmetry_number": 1}, "Mg(CH3O)Cp": {"spin": "singlet", "reacting_bonds": ["Mg–O 1.77 Å, order 0.80"], "charges_e": ["Mg +0.61"], "dipole_D": 1.11, "symmetry_number": 5}, "CpH": {"spin": "singlet", "reacting_bonds": ["H–C 1.11 Å, order 0.92"], "dipole_D": 0.49, "symmetry_number": 2}}, "reaction_enthalpy_at_298_K_kJ_mol": {"ωB97M-V": 37.8, "PW6B95-D3(BJ)": 43.3, "PBE0-D3(BJ)": 44.7, "r²SCAN-D4": 42.2, "CCSD(T)": 46.3, "range": "8.5 kJ/mol, 20% of their mean size", "signs": "agree"}, "of_which_zero_point_kJ_mol": -3.1, "reaction_entropy_at_298_K_J_mol_K": 28.9, "ωB97M-V_reaction_free_energy_at_1_bar_kJ_mol": {"100 °C": 27.4, "200 °C": 25.3, "300 °C": 23.4, "400 °C": 21.6}, "paths": [{"whole_spin": "singlet", "tries": 160, "path": "The lowest found. A lower one may exist.", "stages": [{"saddle_between": "the reactants' complex and the products' complex, by descents on the potential, whose saddle is like this one", "imaginary_mode_cm-1": "723i", "enthalpy_over_the_free_reactants_at_298_K_kJ_mol": {"ωB97M-V": 18.1, "PW6B95-D3(BJ)": 21.2, "PBE0-D3(BJ)": 10.9, "r²SCAN-D4": 1.7, "range": "19.5 kJ/mol, 150% of their mean size", "signs": "too near zero to tell"}, "of_which_zero_point_kJ_mol": -8.7, "entropy_at_298_K_J_mol_K": -142.1, "parting": ["Mg–C 2.47 Å, order 0.22; summed over that group's 5 donor atoms, 0.64", "H–O 1.43 Å, order 0.24"], "forming": ["Mg–O 1.90 Å, order 0.52", "H–C 1.26 Å, order 0.61"], "charge_on_the_first_reactants_atoms_e": 0.18, "structure_Å": "Mg 0.00 0.00 0.00; C 1.53 1.69 1.12; H 1.28 1.57 2.17; C 2.69 1.26 0.50; H 3.50 0.71 0.98; C 2.60 1.55 -0.93; H 3.48 1.70 -1.56; C 1.37 2.34 -1.09; H 1.02 2.76 -2.03; C 0.70 2.36 0.12; H -0.25 2.85 0.32; C -1.93 -1.33 -0.03; H -2.21 -1.89 -0.92; C -1.11 -1.79 1.03; H -0.66 -2.78 1.10; C -0.99 -0.75 1.99; H -0.44 -0.80 2.93; C -1.74 0.36 1.52; H -1.87 1.32 2.04; C -2.32 0.01 0.27; H -2.97 0.64 -0.34; C 1.72 -1.89 -1.52; H 1.04 -2.68 -1.15; H 1.93 -2.12 -2.59; H 2.67 -1.98 -0.97; O 1.15 -0.62 -1.38; H 2.07 0.46 -1.29"}], "lowest_complexes_found": [{"what": "the reactants' complex", "enthalpy_over_the_free_reactants_at_298_K_kJ_mol": {"ωB97M-V": -37.1, "PW6B95-D3(BJ)": -32.6, "PBE0-D3(BJ)": -39.4, "r²SCAN-D4": -40.6, "range": "8.0 kJ/mol, 21% of their mean size", "signs": "agree"}, "entropy_at_298_K_J_mol_K": -139.3, "parting": ["Mg–C 2.30 Å, order 0.35; summed over that group's 5 donor atoms, 0.99", "H–O 0.99 Å, order 0.84"], "forming": ["Mg–O 2.03 Å, order 0.35", "H–C 1.98 Å, order 0.10"], "charge_on_the_first_reactants_atoms_e": -0.12}]}], "rates": {"°C": [100, 200, 300, 400], "log10_rate_constant_cm3_per_molecule_and_s": {"ωB97M-V": [-16.5, -15.8, -15.4, -15.1], "PW6B95-D3(BJ)": [-16.9, -16.2, -15.7, -15.3], "PBE0-D3(BJ)": [-15.5, -15.0, -14.8, -14.5], "r²SCAN-D4": [-14.4, -14.0, -13.9, -13.8], "range": [2.5, 2.2, 1.8, 1.5]}, "ωB97M-V_log10_chance_per_collision": [-7.1, -6.5, -6.1, -5.8], "ωB97M-V_limited_at_300_°C_by": "a saddle", "ωB97M-V_tunnelling_factor_at_the_highest_saddle": [1.0, 1.0, 1.0, 1.0]}, "run_times": ["search over shapes, conformers and spins, with the learned potential OrbMol-v2, 4 runs (6 to 21 atoms): 12 to 115 s each on 4 vCPUs (AMD EPYC, Intel Xeon).", "ωB97X-D3(BJ) relaxations and vibrations, and single points in four functionals, in PySCF, 2 runs (16 to 21 atoms): 666 to 1,475 s each on 8 vCPUs (AMD EPYC, Intel Xeon).", "ωB97X-D3(BJ) relaxations and vibrations, and single points in four functionals, in PySCF, 2 runs (6 to 11 atoms): 31 to 154 s each on 4 vCPUs (AMD EPYC).", "search for a reaction's path, with the learned potential OrbMol-v2, 2 runs (27 atoms): 1,028 to 1,237 s each on 16 vCPUs (AMD EPYC).", "ωB97X-D3(BJ) saddle search and vibrations, and single points in four functionals, in PySCF (27 atoms): 3,076 s on 8 vCPUs (Intel Xeon).", "ωB97X-D3(BJ) relaxation of a complex, its vibrations, and single points in four functionals, in PySCF (27 atoms): 3,083 s on 8 vCPUs (AMD EPYC).", "CCSD(T) in a triple-zeta basis, and MP2 in that and a quadruple-zeta one, in PySCF (21 atoms): 6,160 s on 32 vCPUs (Intel Xeon).", "CCSD(T) in a triple-zeta basis, and MP2 in that and a quadruple-zeta one, in PySCF (6 atoms): 21 s on 4 vCPUs (AMD EPYC).", "CCSD(T) in a triple-zeta basis, and MP2 in that and a quadruple-zeta one, in PySCF (16 atoms): 1,766 s on 16 vCPUs (Intel Xeon).", "CCSD(T) in a triple-zeta basis, and MP2 in that and a quadruple-zeta one, in PySCF (11 atoms): 295 s on 8 vCPUs (AMD EPYC)."]}